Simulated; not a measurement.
{"formula": "ZrAgSi", "space_group": "P-6m2", "property": "orbital make-up of the electronic states", "method": {"name": "r²SCAN, with Löwdin's projections of the states", "program": "our DFT code", "known_error": "In our tests on 61 crystals, our DFT code and VASP agreed within 0.05 eV on a centre and 1 point on a share nine times in ten, but another choice of orbitals often changes a share by 10 to 60% of itself, and typically moves a centre by 0.1 eV, or by 0.3 for an early metal's d and 0.7 for a metal's p."}, "notes": ["Our DFT code projects the states on free atoms' orbitals, made orthogonal by Löwdin's method, and our own script averages over energy, so counts and shares are approximate.", "A shell's centre is the mean energy of the middle 80% of its filled states, over all its element's atoms, and its marks are the means around their 10% and 90% points. Its count includes its share of the bonds, so a formally empty shell has one too.", "Energies are from the Fermi level, and states are counted down to −12 eV, or −17 for Zr 4d and Si 3p. A shell may have gaps between its marks, so its centre is a mean and needn't be a level. Weight in a distant band can pull a mark far out, and the centre too.", "Densities of states are of both spins, and are converged to about 5%, except beside narrow peaks and in dips. Those at the Fermi level are averaged over about 0.1 eV, so beside a steep edge they take in its tail.", "The rest of the states lies in shells that aren't named, such as most elements' outer s, or in no orbital, as between the atoms. Most metals' empty p shells aren't projected on, so their neighbours' counts and shares take in part of that weight."], "caution": "The crystal's structure or ground state is in some doubt; see the notes after the results.", "values": {"filled_shells": {"Zr 4d": {"electrons_per_atom": 3.3, "centre_eV": -2.43, "lower_mark_eV": -6.9, "upper_mark_eV": -0.3}, "Ag 4d": {"electrons_per_atom": 9.7, "centre_eV": -6.19, "lower_mark_eV": -7.0, "upper_mark_eV": -4.6}, "Si 3p": {"electrons_per_atom": 3.1, "centre_eV": -3.68, "lower_mark_eV": -6.8, "upper_mark_eV": -1.5}}, "states_at_the_fermi_level_per_eV_per_atom": 0.54, "mean_states_per_eV_per_atom_in_ranges_from_the_fermi_level": {"−1.5 to 0 eV": 0.47, "−0.3 to 0 eV": 0.49, "0 to 0.3 eV": 0.44, "0 to 1.5 eV": 0.55}, "shares_at_the_fermi_level_percent": {"Zr 4d": 70, "Si 3p": 11, "Ag 4d": 7, "the rest": 12}, "states_at_the_fermi_level_per_eV_per_atom_of_its_element": {"Zr 4d": 1.13, "Ag 4d": 0.12, "Si 3p": 0.18}}, "structure": {"cell": {"a": 4.332, "c": 3.23}, "sites": [["Zr", "1a", 0, 0, 0], ["Ag", "1d", "1/3", "2/3", 0.5], ["Si", "1f", "2/3", "1/3", 0.5]], "relaxed_in": "r²SCAN", "starting_structure": "a guess, made by putting other elements into a known structure and scaling its cell"}, "ground_state": {"method": "r²SCAN", "program": "our DFT code", "energy_above_hull_meV_per_atom": 314, "magnetic_order": "none"}, "notes_on_the_results": {"notes": ["Within 1.5 eV of the Fermi level the density of states, per eV and atom and averaged over about 0.1 eV, is highest (0.83) at +1.20 eV. Within 1.5 eV of the Fermi level it is lowest (0.30) at the lower end of that range.", "The remaining notes are on the crystal's structure and ground state.", "The crystal's relaxation moved far from the starting structure.", "Another structure of this formula, one built by analogy with a form of ZrCuSi, in space group Pnma, lies 140 meV per atom below the crystal."]}, "run_times": {"this_property": ["Our DFT code, r²SCAN single point with density of states (3 atoms, 1,100 k-points, 6,480-point k-mesh for the density of states): 19 s on 4 vCPUs (AMD EPYC)."]}}